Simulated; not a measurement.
{"formula": "PtScF7", "space_group": "P2_1/c", "property": "orbital make-up of the electronic states", "method": {"name": "r²SCAN, with Löwdin's projections of the states", "program": "our DFT code", "known_error": "In our tests on 61 crystals, our DFT code and VASP agreed within 0.05 eV on a centre and 1 point on a share nine times in ten, but another choice of orbitals often changes a share by 10 to 60% of itself, and typically moves a centre by 0.1 eV, or by 0.3 for an early metal's d and 0.7 for a metal's p."}, "notes": ["Our DFT code projects the states on free atoms' orbitals, made orthogonal by Löwdin's method, and our own script averages over energy, so counts and shares are approximate.", "A shell's centre is the mean energy of the middle 80% of its filled states, over all its element's atoms, and its marks are the means around their 10% and 90% points. Its count includes its share of the bonds, so a formally empty shell has one too.", "What a shell has below the lowest energy that is counted, as in the 2s bands of N, O and F, is left out, so its count can be short.", "Energies are from the valence-band top, and states are counted down to −12 eV. A shell may have gaps between its marks, so its centre is a mean and needn't be a level. Weight in a distant band can pull a mark far out, and the centre too.", "The shares of the highest filled and the lowest empty state are means over any states that are degenerate with them. Those within 0.3 eV can differ, since a flatter band nearby can outweigh that state.", "The rest of the states lies in shells that aren't named, such as most elements' outer s, or in no orbital, as between the atoms. Most metals' empty p shells aren't projected on, so their neighbours' counts and shares take in part of that weight.", "The d shell of Sc is wide enough to take in part of the neighbours' states, so its weight in the filled states can be too high.", "These states are calculated without spin–orbit coupling, which would split Pt 5d.", "The remaining notes are on the crystal's structure and ground state.", "In our tests on compounds of Rh, Ir, Pd, Pt or Au with oxygen or a halogen, the gap in r²SCAN was typically 30 to 50% narrower than HSE06's, which may itself be too wide.", "With spin–orbit coupling a gap in r²SCAN is usually too narrow, so it needn't be nearer the real one than the gap without."], "caution": "The crystal's structure or ground state is in some doubt; see the notes after the results.", "values": {"filled_shells": {"Pt 5d": {"electrons_per_atom": 7.3, "centre_eV": -3.29, "lower_mark_eV": -6.8, "upper_mark_eV": -0.2}, "Sc 3d": {"electrons_per_atom": 0.9, "centre_eV": -4.31, "lower_mark_eV": -6.4, "upper_mark_eV": -2.2}, "F 2p": {"electrons_per_atom": 5.5, "centre_eV": -3.55, "lower_mark_eV": -6.1, "upper_mark_eV": -1.6}}, "shares_within_0.3_eV_of_the_valence_band_top_percent": {"F 2p": 49, "Pt 5d": 49, "the rest": 1}, "shares_within_0.3_eV_of_the_conduction_band_bottom_percent": {"Pt 5d": 54, "F 2p": 32, "Sc 3d": 8, "the rest": 7}, "shares_of_the_highest_filled_state_percent": {"F 2p": 53, "Pt 5d": 46, "the rest": 1}, "shares_of_the_lowest_empty_state_percent": {"Pt 5d": 53, "F 2p": 28, "Sc 3d": 11, "the rest": 8}}, "structure": {"cell": {"a": 8.297, "b": 5.234, "c": 11.494, "beta": 116.33}, "sites": [["Pt", "4e", 0.2302, 0.2333, 0.4572], ["Sc", "4e", 0.3168, 0.7333, 0.2369], ["F", "4e", 0.0293, 0.7005, 0.1395], ["F", "4e", 0.1994, 0.0714, 0.0879], ["F", "4e", 0.2142, 0.5379, 0.3574], ["F", "4e", 0.2429, 0.5849, 0.0483], ["F", "4e", 0.2499, 0.0432, 0.3181], ["F", "4e", 0.4712, 0.0873, 0.7674], ["F", "4e", 0.4882, 0.2544, 0.5514]], "relaxed_in": "r²SCAN", "starting_structure": "a guess, made by putting other elements into another crystal's structure, and relaxing or resizing it with learned potentials"}, "ground_state": {"method": "r²SCAN", "program": "our DFT code", "energy_above_hull_meV_per_atom": 0, "magnetic_order": "none"}, "notes_on_the_results": {"notes": ["The remaining notes are on the crystal's structure and ground state.", "The ground state's band edges weren't searched for again with spin–orbit coupling, so its gap with that may be too wide."]}, "run_times": {"this_property": ["Our DFT code, r²SCAN single point with density of states (36 atoms, 60 k-points, 462-point k-mesh for the density of states): 71 s on 16 vCPUs (AMD EPYC)."]}}